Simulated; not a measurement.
{"formula": "KSrReH9", "space_group": "Pnma", "property": "plasma frequency and Fermi velocity", "method": {"name": "r²SCAN", "program": "The DFT code and BoltzTraP2 26.3.1", "known_error": "In our tests on 28 metals, its plasma frequencies missed the measured ones by 13% in the median and were mostly too high, most of all in the magnets Fe and FeSn, at 1.7 and 2.6 times the measured."}, "notes": ["BoltzTraP2 interpolated the bands from 3501 irreducible k-points. The sums over the Fermi surface are at 300 K, without spin–orbit coupling. The plasma frequency is Drude's, unscreened. All electrons are taken to have one mean free path λ, which isn't calculated. Correlations that make electrons heavier are left out."], "values": {"plasma_frequency_eV": 1.01, "rms_fermi_velocity_1e5_m_per_s": 1.94, "resistivity_times_mean_free_path_1e-16_ohm_m2": 99.1, "lowest_plasma_frequency_eV": 0.66, "highest_plasma_frequency_eV": 1.46, "resistivity_times_mean_free_path_along_best_axis_1e-16_ohm_m2": 48.6, "resistivity_times_mean_free_path_along_worst_axis_1e-16_ohm_m2": 224}, "structure": {"cell": {"a": 9.462, "b": 5.206, "c": 10.513}, "sites": [["K", "4c", 0.036, 0.25, 0.16], ["Sr", "4c", 0.127, 0.25, 0.573], ["Re", "4c", 0.2656, 0.25, 0.8672], ["H", "4c", 0.0915, 0.25, 0.842], ["H", "4c", 0.3625, 0.25, 0.0181], ["H", "4c", 0.3567, 0.25, 0.7283], ["H", "8d", 0.101, 0.5117, 0.3709], ["H", "8d", 0.1875, 0.0328, 0.9679], ["H", "8d", 0.215, -0.0021, 0.7754]], "relaxed_in": "r²SCAN", "starting_structure": "a guess, made by putting other elements into another crystal's structure, and relaxing or resizing it with learned potentials"}, "ground_state": {"method": "r²SCAN", "program": "dft", "energy_above_hull_meV_per_atom": 59, "magnetic_order": "none"}, "notes_on_the_results": {"notes": ["The plasma frequency is 1.46 eV along b, 0.69 along a and 0.66 along c, with a root mean square of 1.01. On their own k-mesh, these sums have 0.11 states per eV and atom at the Fermi level.", "The resistivity times λ is 48.6 × 10⁻¹⁶ Ω m² along b, 192 along a and 224 along c, with a harmonic mean of 99.1.", "The remaining notes are on the crystal's structure and ground state.", "The ground state's Fermi level lies about 0.6 eV above a gap of about 4.5 eV, with 4 electrons between them for every 48 atoms."]}, "run_times": {"this_property": ["r²SCAN single point with band energies, 11 runs (48 atoms, 90 k-points): from 17 s (bands at 196 k-points) to 5.6 min (bands at 3,501 k-points) on 16 vCPUs, summing to 16 min.", "BoltzTraP2, band interpolation and Boltzmann transport, 5 runs (48 atoms, 4 bands): from 2 s (39 irreducible k-points) to 9 s (1,274 irreducible k-points) on 4 vCPUs (AMD EPYC), summing to 18 s.", "BoltzTraP2, band interpolation and Boltzmann transport (48 atoms, 4 bands, 3,501 irreducible k-points): 35 s on 32 vCPUs (AMD EPYC).", "Together these used 4.6 vCPU-hours."]}}